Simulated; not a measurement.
{"series": "Adsorption of CoCp(CO)2 on hydroxylated HfO₂", "what_changes": "its form and face", "about": "These values are gathered from the members' own records, and the series may have further members that aren't given here. A pair of members is compared in the methods that have both. The methods disagree on it if two put it in opposite orders, each by more than any stated margin, and it's otherwise too close to tell if one is within that margin. Signs are counted likewise. A percentage is null where the mean size is within the margin. Agreement between methods doesn't show that they're right.", "quantities": [{"quantity": "adsorption energy, in eV", "methods_and_checks": ["Plane-wave PAW DFT, with one adsorbate in a periodic slab's cell. A learned potential proposed the poses, r²SCAN+rVV10 relaxed the best, and the other functionals took its lowest structure, which they relaxed again on metals and left as it was elsewhere, so another form may be lower in them. Each value is for the lowest structure found in which the adsorbate stays whole, counted from the clean slab and the free adsorbate, and is negative for binding. A member that reacted in every start, or in effect in its lowest structure, is missing. Reactions weren't searched for and no barrier was calculated, so a member with no remark on a lower product may be only metastable too. Members can also differ in their cell, as each one's coverage shows, and unlike surfaces in their slab's thickness and in how fully they're ended."], "members": [{"member": "hydroxylated monoclinic HfO₂(-111), with 2.3 terminal OH and 2.3 bridging OH per nm²", "note": "0.8 per nm²; O bonded to the surface's Hf at 2.20 Å, with 1 Hf–O and 1 O–H bonds of the slab opened; its class is unchecked against measurements", "r²SCAN+rVV10": -1.1, "rev-vdW-DF2": -0.7, "RPBE-D3": -0.27, "HSE06-D3": -1.03, "ωB97M-V": -0.99}, {"member": "hydroxylated monoclinic HfO₂(001), with 7.6 bridging OH per nm²", "note": "0.9 per nm²; O bonded to the surface's Hf at 2.57 Å; its class is unchecked against measurements", "r²SCAN+rVV10": -0.87, "rev-vdW-DF2": -0.67, "RPBE-D3": -0.66, "HSE06-D3": -0.87, "ωB97M-V": -0.83}, {"member": "amorphous HfO₂ with 6.7 OH per nm²", "note": "0.8 per nm²; O partly bonded to the surface's Hf at 3.06 Å, hydrogen-bonded, reaching below the outermost atoms; its class is unchecked against measurements", "r²SCAN+rVV10": -1.02, "rev-vdW-DF2": -0.8, "RPBE-D3": -0.89, "HSE06-D3": -1.12, "ωB97M-V": -1.01}], "agreement": {"margin": 0.05, "all methods": {"on_each_member's_sign": {"agree": 3, "disagree": 0}, "on_each_pair's_order": {"agree": 1, "disagree": 2}}, "rev-vdW-DF2 against r²SCAN+rVV10": {"on_each_member's_sign": {"agree": 3, "disagree": 0}, "on_each_pair's_order": {"agree": 1, "disagree": 1, "too_close_to_tell": 1}, "mean_difference": 0.273, "mean_absolute_difference_as_percent_of_the_mean_size": 27.4, "mean_absolute_difference_in_changes_between_members_as_percent_of_their_mean_size": 87.0}, "RPBE-D3 against r²SCAN+rVV10": {"on_each_member's_sign": {"agree": 3, "disagree": 0}, "on_each_pair's_order": {"agree": 1, "disagree": 2}, "mean_difference": 0.39, "mean_absolute_difference_as_percent_of_the_mean_size": 39.1, "mean_absolute_difference_in_changes_between_members_as_percent_of_their_mean_size": 304.3}, "HSE06-D3 against r²SCAN+rVV10": {"on_each_member's_sign": {"agree": 3, "disagree": 0}, "on_each_pair's_order": {"agree": 2, "disagree": 1}, "mean_difference": -0.01, "mean_absolute_difference_as_percent_of_the_mean_size": 5.7, "mean_absolute_difference_in_changes_between_members_as_percent_of_their_mean_size": 73.9}, "ωB97M-V against r²SCAN+rVV10": {"on_each_member's_sign": {"agree": 3, "disagree": 0}, "on_each_pair's_order": {"agree": 2, "disagree": 0, "too_close_to_tell": 1}, "mean_difference": 0.0533, "mean_absolute_difference_as_percent_of_the_mean_size": 5.4, "mean_absolute_difference_in_changes_between_members_as_percent_of_their_mean_size": 43.5}}}]}